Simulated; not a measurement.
{"series": "Wet etching by H₃PO₄ with H₃O⁺, with 3 further water molecules: Si(OH)₃ bound to a glass's dopant through O", "what_changes": "the group that leaves", "about": "These values are gathered from the members' own records, and the series may have further members that aren't given here. A pair of members is compared in the methods that have both. The methods disagree on it if two put it in opposite orders, each by more than any stated margin, and it's otherwise too close to tell if one is within that margin. Signs are counted likewise. A percentage is null where the mean size is within the margin. Agreement between methods doesn't show that they're right.", "quantities": [{"quantity": "the free-energy barrier at 25 °C, in kJ/mol, as the largest rise from the separate reactants, their complex or an intermediate", "methods_and_checks": ["Each cluster is a free molecule, whose name gives the bond that breaks after a dash, or as atoms 1 and 2 of its SMILES, and one step's rate isn't a film's etch rate. The functionals' values are def2-TZVPD single points by PySCF 2.15.1, in SMD water unless another continuum is named, on B3LYP-D4's structures, which a learned potential proposed, and with B3LYP-D4's vibrations. Any CCSD(T) is Psi4 1.11's DLPNO, with MP2's correction to the basis limit and ωB97M-V's solvation. The separate reactants are the cluster alone, and the etchant with its waters, each at 1 mol/L but for water, which is pure. Every method's barrier is along the path whose top is the lowest found by ωB97M-V, though it may start from a minimum beside that path, and every method's highest free energy is on that same path, which needn't be the lowest by the other methods. These calculations missed their check against measurements. ωB97M-V's barriers are 13 kJ/mol (17%) off on average for molecules in water, and order 49 of 53 clearly different pairs rightly, but its differences are about as far off as the measured ones are large. Against films' etch rates it's 27 kJ/mol (30%) off for Si, Ge and their compounds, and 44 (54%) too low for metals' oxides. It orders only 24 of 35 clear pairs of films rightly, and wrongly makes nitride faster than silica in dilute HF, and Ge slower than Si in H₂O₂.", "The etchant's parts start together, and the cost of bringing them together from a dilute bath is left out."], "members": [{"member": "Si(OH)₃–OSi(OH)₃", "note": "Associative. Its zero leaves out the coming together of H₃PO₄ and H₃O⁺ from a dilute bath, whose free energy is +10 kJ/mol by ωB97M-V at 1 mol/L, from three waters round each.", "ωB97M-V": 79.0, "PBE0-D3(BJ)": 68.0, "r²SCAN-D4": 64.3, "LC-ωPBE-D3(BJ)": 77.0, "ωB97M-V in C-PCM": 88.0}, {"member": "Si(OH)₃–OB(OH)₂", "note": "Associative. Its zero leaves out the coming together of H₃PO₄ and H₃O⁺ from a dilute bath, whose free energy is +10 kJ/mol by ωB97M-V at 1 mol/L, from three waters round each.", "ωB97M-V": 71.6, "PBE0-D3(BJ)": 65.0, "r²SCAN-D4": 63.0, "LC-ωPBE-D3(BJ)": 73.9, "ωB97M-V in C-PCM": 89.6}, {"member": "Si(OH)₃–OB(OH)₃⁻", "note": "Associative. Its zero leaves out the coming together of H₃PO₄ and H₃O⁺ from a dilute bath, whose free energy is +10 kJ/mol by ωB97M-V at 1 mol/L, from three waters round each.", "ωB97M-V": 56.3, "PBE0-D3(BJ)": 61.7, "r²SCAN-D4": 58.6, "LC-ωPBE-D3(BJ)": 58.3, "ωB97M-V in C-PCM": 56.9}, {"member": "Si(OH)₃–OAs(OH)₂", "note": "Associative. Its zero leaves out the coming together of H₃PO₄ and H₃O⁺ from a dilute bath, whose free energy is +10 kJ/mol by ωB97M-V at 1 mol/L, from three waters round each. Its record lists a doubt.", "ωB97M-V": 64.0, "PBE0-D3(BJ)": 56.2, "r²SCAN-D4": 53.0, "LC-ωPBE-D3(BJ)": 62.0, "ωB97M-V in C-PCM": 79.7}, {"member": "Si(OH)₃–OGe(OH)₃", "note": "Associative. Its zero leaves out the coming together of H₃PO₄ and H₃O⁺ from a dilute bath, whose free energy is +10 kJ/mol by ωB97M-V at 1 mol/L, from three waters round each.", "ωB97M-V": 67.0, "PBE0-D3(BJ)": 60.8, "r²SCAN-D4": 59.7, "LC-ωPBE-D3(BJ)": 65.4, "ωB97M-V in C-PCM": 80.9}, {"member": "Si(OH)₃–OSO₂OH", "note": "Associative. Its zero leaves out the coming together of H₃PO₄ and H₃O⁺ from a dilute bath, whose free energy is +10 kJ/mol by ωB97M-V at 1 mol/L, from three waters round each.", "ωB97M-V": 41.3, "PBE0-D3(BJ)": 48.0, "r²SCAN-D4": 44.4, "LC-ωPBE-D3(BJ)": 44.7, "ωB97M-V in C-PCM": 54.8}], "agreement": {"margin": 4.0, "all methods": {"on_each_member's_sign": {"agree": 6, "disagree": 0}, "on_each_pair's_order": {"agree": 8, "disagree": 1, "too_close_to_tell": 6}}, "PBE0-D3(BJ) against ωB97M-V": {"on_each_member's_sign": {"agree": 6, "disagree": 0}, "on_each_pair's_order": {"agree": 10, "disagree": 1, "too_close_to_tell": 4}, "mean_difference": -3.25, "mean_absolute_difference_as_percent_of_the_mean_size": 11.5, "mean_absolute_difference_in_changes_between_members_as_percent_of_their_mean_size": 54.1}, "r²SCAN-D4 against ωB97M-V": {"on_each_member's_sign": {"agree": 6, "disagree": 0}, "on_each_pair's_order": {"agree": 10, "disagree": 1, "too_close_to_tell": 4}, "mean_difference": -6.03, "mean_absolute_difference_as_percent_of_the_mean_size": 12.4, "mean_absolute_difference_in_changes_between_members_as_percent_of_their_mean_size": 54.8}, "LC-ωPBE-D3(BJ) against ωB97M-V": {"on_each_member's_sign": {"agree": 6, "disagree": 0}, "on_each_pair's_order": {"agree": 12, "disagree": 0, "too_close_to_tell": 3}, "mean_difference": 0.35, "mean_absolute_difference_as_percent_of_the_mean_size": 3.5, "mean_absolute_difference_in_changes_between_members_as_percent_of_their_mean_size": 18.3}, "ωB97M-V in C-PCM against ωB97M-V": {"on_each_member's_sign": {"agree": 6, "disagree": 0}, "on_each_pair's_order": {"agree": 12, "disagree": 0, "too_close_to_tell": 3}, "mean_difference": 11.8, "mean_absolute_difference_as_percent_of_the_mean_size": 18.6, "mean_absolute_difference_in_changes_between_members_as_percent_of_their_mean_size": 45.3}}}, {"quantity": "the path's highest free energy above the separate reactants at 25 °C, in kJ/mol", "methods_and_checks": ["Each cluster is a free molecule, whose name gives the bond that breaks after a dash, or as atoms 1 and 2 of its SMILES, and one step's rate isn't a film's etch rate. The functionals' values are def2-TZVPD single points by PySCF 2.15.1, in SMD water unless another continuum is named, on B3LYP-D4's structures, which a learned potential proposed, and with B3LYP-D4's vibrations. Any CCSD(T) is Psi4 1.11's DLPNO, with MP2's correction to the basis limit and ωB97M-V's solvation. The separate reactants are the cluster alone, and the etchant with its waters, each at 1 mol/L but for water, which is pure. Every method's barrier is along the path whose top is the lowest found by ωB97M-V, though it may start from a minimum beside that path, and every method's highest free energy is on that same path, which needn't be the lowest by the other methods. These calculations missed their check against measurements. ωB97M-V's barriers are 13 kJ/mol (17%) off on average for molecules in water, and order 49 of 53 clearly different pairs rightly, but its differences are about as far off as the measured ones are large. Against films' etch rates it's 27 kJ/mol (30%) off for Si, Ge and their compounds, and 44 (54%) too low for metals' oxides. It orders only 24 of 35 clear pairs of films rightly, and wrongly makes nitride faster than silica in dilute HF, and Ge slower than Si in H₂O₂.", "The etchant's parts start together, and the cost of bringing them together from a dilute bath is left out."], "members": [{"member": "Si(OH)₃–OSi(OH)₃", "ωB97M-V": 79.0, "PBE0-D3(BJ)": 68.0, "r²SCAN-D4": 64.3, "LC-ωPBE-D3(BJ)": 77.0, "ωB97M-V in C-PCM": 88.0}, {"member": "Si(OH)₃–OB(OH)₂", "ωB97M-V": 71.6, "PBE0-D3(BJ)": 65.0, "r²SCAN-D4": 63.0, "LC-ωPBE-D3(BJ)": 73.9, "ωB97M-V in C-PCM": 89.6}, {"member": "Si(OH)₃–OB(OH)₃⁻", "ωB97M-V": 23.7, "PBE0-D3(BJ)": 18.9, "r²SCAN-D4": 14.9, "LC-ωPBE-D3(BJ)": 28.9, "ωB97M-V in C-PCM": 8.4}, {"member": "Si(OH)₃–OAs(OH)₂", "ωB97M-V": 64.0, "PBE0-D3(BJ)": 56.2, "r²SCAN-D4": 53.0, "LC-ωPBE-D3(BJ)": 62.0, "ωB97M-V in C-PCM": 79.7}, {"member": "Si(OH)₃–OGe(OH)₃", "ωB97M-V": 67.0, "PBE0-D3(BJ)": 60.8, "r²SCAN-D4": 59.7, "LC-ωPBE-D3(BJ)": 65.4, "ωB97M-V in C-PCM": 80.9}, {"member": "Si(OH)₃–OSO₂OH", "ωB97M-V": 34.4, "PBE0-D3(BJ)": 29.5, "r²SCAN-D4": 29.4, "LC-ωPBE-D3(BJ)": 36.4, "ωB97M-V in C-PCM": 54.8}], "agreement": {"margin": 4.0, "all methods": {"on_each_member's_sign": {"agree": 6, "disagree": 0}, "on_each_pair's_order": {"agree": 12, "disagree": 0, "too_close_to_tell": 3}}, "PBE0-D3(BJ) against ωB97M-V": {"on_each_member's_sign": {"agree": 6, "disagree": 0}, "on_each_pair's_order": {"agree": 13, "disagree": 0, "too_close_to_tell": 2}, "mean_difference": -6.88, "mean_absolute_difference_as_percent_of_the_mean_size": 12.2, "mean_absolute_difference_in_changes_between_members_as_percent_of_their_mean_size": 10.3}, "r²SCAN-D4 against ωB97M-V": {"on_each_member's_sign": {"agree": 6, "disagree": 0}, "on_each_pair's_order": {"agree": 12, "disagree": 0, "too_close_to_tell": 3}, "mean_difference": -9.23, "mean_absolute_difference_as_percent_of_the_mean_size": 16.3, "mean_absolute_difference_in_changes_between_members_as_percent_of_their_mean_size": 15.3}, "LC-ωPBE-D3(BJ) against ωB97M-V": {"on_each_member's_sign": {"agree": 6, "disagree": 0}, "on_each_pair's_order": {"agree": 13, "disagree": 0, "too_close_to_tell": 2}, "mean_difference": 0.65, "mean_absolute_difference_as_percent_of_the_mean_size": 4.4, "mean_absolute_difference_in_changes_between_members_as_percent_of_their_mean_size": 13.4}, "ωB97M-V in C-PCM against ωB97M-V": {"on_each_member's_sign": {"agree": 6, "disagree": 0}, "on_each_pair's_order": {"agree": 13, "disagree": 0, "too_close_to_tell": 2}, "mean_difference": 10.3, "mean_absolute_difference_as_percent_of_the_mean_size": 27.2, "mean_absolute_difference_in_changes_between_members_as_percent_of_their_mean_size": 53.0}}}]}